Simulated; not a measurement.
{"material": "P6/mmm YCo₅(0001) on I-42d SiO₂(101)", "family": "metals on semiconductors and insulators", "design": {"substrate": "SiO2 I-42d", "film": "YCo5", "fit": 1}, "method": "One abrupt interface between two stoichiometric slabs in vacuum, at 0 K, with the film strained to the substrate. Indices are on the axes of each space group's standard setting. Each crystal was relaxed beforehand in r²SCAN+rVV10 in VASP. The learned potential PET-MAD ranked its faces and endings, and with D3 chose the arrangement, and but for magnetic metals and some other magnets set the film's thinning and inner displacements and each slab's far face, which DFT holds as they are. r²SCAN+rVV10 in our DFT code (PAW, 480 eV, dipole correction) relaxed up to 6 Å on each side of the interface, and the same atoms of each slab alone, for up to three pairs of endings. The values are those of the pair with the highest work of separation less the cost of its two cuts, which is the potential's less what the bare slabs gain in DFT. That pair's bare substrate is then looked up in a table, made once beforehand, of the slabs that this library's calculations relaxed for the same cut of that face. The lowest in the same cell and on the same k-mesh is taken, unless one on another mesh, or in a smaller cell that tiles this one, is clearly lower. Any with more paired anions is passed over. The table's slab is run as it stands, in this cell and on this k-mesh, and here it's 1.31 J/m² lower than the search's own. So the work of separation, the substrate's bare levels and the dipole are that slab's. The bare film is the search's own, and may not be its lowest. The field that carries the joined cell's band edges to the interface is still fitted with the search's own slab. Band edges are those of the unstrained bulk crystals in HSE06, plus any spin–orbit shift, lined up by the atoms' potentials in each slab's middle, and followed to the interface along any field there.", "check_against_measurements": {"summary": "The barriers were compared with published measurements on 249 pairs, whatever face was measured and with a pair's two barriers related by its measured gap, and were 0.45 eV off for electrons and 0.53 for holes (root mean square), with the largest misses on wide gaps. Their differences between two substrates under one metal beat predicting none, though for electrons only narrowly without the gaps of over 5 eV, but those between two metals on one substrate didn't: they were 0.44 eV off against 0.38, though 70% of those measured at 0.2 eV or more had the right sign. The works were compared with those of 62 pairs, mostly from liquid drops on ceramics or glass and then raised by 28% (the median by which the solid metals' calculated surface energies exceed their liquids' measured surface tensions), and were 0.76 J/m² too high on average, most of all on nitrides, SiC and diamond, and their differences were worse than predicting none (1.04 against 0.54 J/m²). The dipole is unchecked. Where two metals' barriers were calculated to differ by 0.65 eV or more, the measured difference was typically a third of that, so a ranking of metals is the calculation's, and may not hold in real contacts. The 25 electron barriers that were calculated at 0.6 eV or less, with 1.5 eV or more for holes, were 0.5 eV too low on average. About a fifth of the library was added after this comparison: most of its magnets, ordered alloys and semimetals, every crystal of over 24 atoms, and those with Pr, Nd or a noble gas. Eleven electron barriers with those metals, seven of them Cr's, were then 0.77 eV off, or 0.43 without Cr on BN, which was 2.2 eV too low. Three more were stopped unfinished.", "properties": {"electron barrier": {"bar": "missed, with an error in a change of substrate of 0.63 eV, against a bar of 0.40 and 1.31 for predicting no change", "least_change_taken_as_resolved": "0.65 eV"}, "hole barrier": {"bar": "missed, with an error in a change of substrate of 0.80 eV, against a bar of 0.40 and 1.71 for predicting no change", "least_change_taken_as_resolved": "0.8 eV"}}, "failed": {"a barrier's change between two metals on one substrate": "an error of 0.44 eV, against a bar of 0.40 and 0.38 for predicting no change", "work of separation": "an error in a change of 1.04 J/m², against a bar of 0.45 and 0.54 for predicting no change"}}, "known_limit": "Against measurements of liquid metals on crystals with a gap, this method's works of separation did worse than predicting no change. They are those of ideal, clean faces, and can be many times the measured ones, above all on diamond, SiC and nitrides. Our DFT code often warns that a k-mesh, which is shifted off Γ, lacks the crystal's symmetry. For 107 bulk crystals with that warning, the HSE06 gaps were within 0.1 eV of VASP's. Its effect on the slabs is untested.", "warnings": ["r²SCAN often makes a magnetic metal's moments too large, as it may YCo₅'s.", "Nothing tests how far the two crystals would react in time, or whether this interface could be grown. Other faces, endings or oxygen contents can give very different values."], "caution": "Some of these results are doubtful; see the notes after them.", "substrate": {"formula": "SiO2", "space_group": "I-42d", "lattice_lengths_A": [4.886, 4.886, 7.298], "face": "(101)", "cells_in_the_ending": 2, "outer_planes_before_relaxing": "O, Si₂O₂ at 1.6 Å, O₂ at 2.0 Å, Si₂O₂ at 2.5 Å", "on_the_relaxed_bare_face": "each element's outermost atom lies at a depth of 0.0 Å for O and 1.2 Å for Si", "hse06_gap_eV": 7.83, "r2scan_rvv10_gap_without_spin_orbit_coupling_eV": 6.53, "spin_orbit_coupling_included": false, "bare_ionisation_energy_eV": 10.01, "bare_electron_affinity_eV": 2.18}, "film": {"formula": "YCo5", "space_group": "P6/mmm", "lattice_lengths_A": [4.921, 4.921, 3.888], "face": "(0001)", "cells_in_the_ending": 1, "outer_planes_before_relaxing": "YCo₂, Co₃ at 1.9 Å", "on_the_relaxed_bare_face": "each element's outermost atom lies at a depth of 0.0 Å for Y and 0.0 Å for Co", "note": "The lattice lengths are the unstrained crystal's, and the bare levels the strained film's.", "bare_work_function_eV": 3.92}, "fit": "2 cells of YCo₅(0001) on 2 of SiO₂(101), with [11-20] along [010], in 42.9 Å² and 96 atoms; the film is strained by +3.0% and −0.7% in the plane and −1.3% along its normal", "values": {"electron_barrier_eV": 2.32, "hole_barrier_eV": 5.51, "work_of_separation_J_per_m2": 1.79, "shortest_distance_across_A": 1.98, "interface_dipole_eV": -0.58}, "standard_errors": {}, "definitions": {"electron_barrier_eV": "The substrate's conduction edge less the Fermi level.", "hole_barrier_eV": "The Fermi level less the substrate's valence edge.", "work_of_separation_J_per_m2": "The energy to part the interface into two relaxed slabs, with the film still strained.", "shortest_distance_across_A": "The shortest distance between an atom of the substrate and one of the film.", "interface_dipole_eV": "How far joining raises the film's levels against the substrate's, from where a common vacuum level puts them."}, "search": ["the learned potential PET-MAD, with D3's dispersion, relaxed 32 placings of 4 pairs of endings, and has a work of separation of 3.06 J/m² for this one, against its own bare slabs", "SiO₂(101) is made neutral by a partly filled outer plane, and ends, before relaxing and in 2 cells of its face, in O, Si₂O₂ at 1.6 Å, O₂ at 2.0 Å, Si₂O₂ at 2.5 Å", "YCo₅ ends, before relaxing and in one cell of its face, in YCo₂, Co₃ at 1.9 Å", "the potential has no spin, and was given Ni in place of Co", "in the search, magnetic YCo₅ kept its bulk's structure throughout"], "other_endings": ["with SiO₂ ending in O, O at 0.4 Å, Si₂O at 0.9 Å, O₂ at 2.5 Å, the search's own cells rank 0.39 J/m² behind in the same DFT, and that pair was taken no further", "with YCo₅ ending in Co₃, YCo₂ at 1.9 Å, the search's own cells rank 0.64 J/m² behind in the same DFT, and that pair was taken no further"], "bonding": "shortest distance across 1.98 Å (Co–O, the film's atom first); contacts within 1.17 times their covalent radii and 0.7 Å of both atoms' shortest: Co–O 4.7 per nm² at 1.98–2.15 Å, Co–Si 2.3 per nm² at 2.27 Å, Y–O 7.0 per nm² at 2.38–2.50 Å", "magnetism": ["bulk YCo₅ is ferromagnetic, with 0.5 µB on Y (opposed) and 1.7 to 1.8 µB on Co and 7.8 µB for each formula unit, which came lowest from 10 collinear starts in VASP's r²SCAN before it was relaxed, by 117 meV for each magnetic atom; longer and non-collinear orders weren't tried, and the real crystal's may differ", "in our DFT code's spheres, which differ from VASP's, its magnetic atoms nearest the interface have 1.5 to 1.9 µB on Co, against 1.9 µB on Co at the bare face; inside the slab they have 1.9 µB on Co", "with spins started as in the bulk, the joined cell has 49.5 µB, and its parts 49.5"], "moments_of_the_structures_atoms_bohr_magnetons": [-0.0, -0.0, 0.0, -0.0, -0.0, -0.0, -0.0, -0.0, -0.0, -0.0, 0.0, -0.0, 0.0, 0.0, 0.0, 0.0, -0.0, 0.0, -0.0, 0.0, -0.0, -0.0, 0.0, 0.0, -0.0, -0.0, 0.0, -0.0, 0.0, -0.0, -0.0, 0.0, -0.0, -0.0, -0.0, 0.0, 0.0, -0.0, 0.0, 0.0, -0.0, 0.0, -0.0, 0.0, -0.0, 0.0, -0.0, 0.0, -0.0, -0.0, -0.0, -0.01, 0.0, 0.0, 0.0, -0.01, -0.0, -0.01, 0.0, 0.02, 1.96, 1.98, 1.95, -0.25, 1.86, 1.86, 1.87, 1.86, 1.87, -0.22, 1.87, 1.87, 1.89, 1.88, 1.91, -0.16, 1.87, 1.8, 1.94, 1.97, 1.97, -0.25, 1.86, 1.87, 1.86, 1.86, 1.87, -0.23, 1.82, 1.82, 1.88, 1.9, 1.91, -0.12, 1.91, 1.47], "structure": {"cell_A": [[4.886, 0.0, 0.0], [0.0, 8.782, 0.0], [0.0, 0.0, 44.8]], "symbols": "O Si Si O O O O O O Si Si O O Si Si O O O O O O Si Si O O Si Si O O O O O O Si Si O O Si Si O O O O O O Si Si O O Si Si O O O O O O Si Si O Co Co Co Y Co Co Co Co Co Y Co Co Co Co Co Y Co Co Co Co Co Y Co Co Co Co Co Y Co Co Co Co Co Y Co Co", "substrate_atoms": 60, "positions_from_the_learned_potential_A": [[2.98, 2.51, 7.02], [4.62, 6.59, 9.08], [2.4, 2.22, 8.41], [3.55, 5.54, 8.62], [1.16, 1.14, 8.59], [1.74, 3.58, 9.2], [4.25, 8.09, 9.11], [1.18, 6.15, 9.45], [3.54, 1.76, 9.56], [2.33, 4.97, 9.59], [4.84, 0.84, 9.57], [2.95, 5.14, 11.07], [0.5, 0.66, 11.08], [0.0, 0.63, 12.62], [2.44, 5.02, 12.62], [3.66, 8.36, 12.69], [1.22, 3.97, 12.69], [1.92, 6.46, 13.12], [4.36, 2.07, 13.12], [1.22, 0.16, 13.56], [3.66, 4.56, 13.56], [2.44, 7.9, 13.63], [4.89, 3.5, 13.63], [2.97, 7.82, 15.15], [0.53, 3.43, 15.15], [0.0, 3.35, 16.68], [2.44, 7.74, 16.68], [3.66, 2.3, 16.75], [1.22, 6.69, 16.75], [1.92, 0.39, 17.18], [4.36, 4.78, 17.18], [1.22, 2.88, 17.62], [3.66, 7.27, 17.62], [2.44, 1.83, 17.69], [4.89, 6.22, 17.69], [2.97, 1.75, 19.21], [0.53, 6.14, 19.21], [0.0, 6.06, 20.74], [2.44, 1.67, 20.74], [3.66, 5.01, 20.81], [1.22, 0.62, 20.81], [1.92, 3.11, 21.24], [4.36, 7.5, 21.24], [1.2, 5.6, 21.69], [3.66, 1.2, 21.69], [2.43, 4.56, 21.74], [0.0, 0.15, 21.73], [2.89, 4.61, 23.32], [0.58, 8.74, 23.24], [4.8, 0.15, 24.69], [2.25, 4.7, 24.79], [3.57, 7.95, 24.95], [0.98, 3.72, 24.85], [1.86, 6.13, 25.43], [4.2, 1.68, 24.68], [1.11, 8.68, 25.82], [3.43, 4.09, 25.79], [2.43, 7.58, 26.08], [4.62, 2.97, 25.53], [0.03, 2.32, 26.98], [2.11, 2.72, 37.78], [3.33, 0.53, 37.78], [4.55, 2.72, 37.78], [3.33, 4.92, 35.86], [3.33, 1.99, 35.86], [0.89, 3.46, 35.86], [2.11, 2.72, 33.94], [3.33, 0.53, 33.94], [4.55, 2.72, 33.94], [3.33, 4.92, 32.02], [3.33, 1.99, 32.02], [0.89, 3.46, 32.02], [2.11, 2.72, 30.1], [3.33, 0.53, 30.1], [4.55, 2.72, 30.1], [3.33, 4.92, 28.18], [3.33, 1.99, 28.18], [0.89, 3.46, 28.18], [4.55, 7.12, 37.78], [0.89, 4.92, 37.78], [2.11, 7.12, 37.78], [0.89, 0.53, 35.86], [0.89, 6.38, 35.86], [3.33, 7.85, 35.86], [4.55, 7.12, 33.94], [0.89, 4.92, 33.94], [2.11, 7.12, 33.94], [0.89, 0.53, 32.02], [0.89, 6.38, 32.02], [3.33, 7.85, 32.02], [4.55, 7.12, 30.1], [0.89, 4.92, 30.1], [2.11, 7.12, 30.1], [0.89, 0.53, 28.18], [0.89, 6.38, 28.18], [3.33, 7.85, 28.18]], "relaxed_positions_A": [[2.98, 2.51, 7.02], [4.62, 6.59, 9.08], [2.4, 2.22, 8.41], [3.55, 5.54, 8.62], [1.16, 1.14, 8.59], [1.74, 3.58, 9.2], [4.25, 8.09, 9.11], [1.18, 6.15, 9.45], [3.54, 1.76, 9.56], [2.33, 4.97, 9.59], [4.84, 0.84, 9.57], [2.95, 5.14, 11.07], [0.5, 0.66, 11.08], [0.0, 0.63, 12.62], [2.44, 5.02, 12.62], [3.66, 8.36, 12.69], [1.22, 3.97, 12.69], [1.92, 6.46, 13.12], [4.36, 2.07, 13.12], [1.22, 0.16, 13.56], [3.66, 4.56, 13.56], [2.44, 7.9, 13.63], [4.89, 3.5, 13.63], [2.97, 7.82, 15.15], [0.53, 3.43, 15.15], [0.0, 3.35, 16.68], [2.44, 7.74, 16.68], [3.66, 2.3, 16.75], [1.22, 6.69, 16.75], [1.92, 0.39, 17.18], [4.36, 4.78, 17.18], [1.22, 2.88, 17.62], [3.66, 7.27, 17.62], [2.44, 1.83, 17.69], [4.89, 6.22, 17.69], [2.97, 1.75, 19.21], [0.53, 6.14, 19.21], [0.0, 6.06, 20.74], [2.44, 1.67, 20.74], [3.66, 5.01, 20.81], [1.22, 0.62, 20.81], [1.92, 3.11, 21.24], [4.36, 7.5, 21.24], [1.21, 5.6, 21.67], [3.67, 1.21, 21.67], [2.44, 4.56, 21.75], [0.0, 0.15, 21.74], [2.9, 4.58, 23.3], [0.55, 8.79, 23.24], [4.76, 0.18, 24.69], [2.26, 4.73, 24.78], [3.5, 8.01, 24.87], [1.02, 3.7, 24.88], [1.83, 6.19, 25.28], [4.2, 1.72, 24.75], [1.06, 8.69, 25.79], [3.46, 4.17, 25.78], [2.41, 7.58, 26.06], [4.64, 3.02, 25.59], [-0.02, 2.5, 27.1], [2.13, 2.71, 37.89], [3.35, 0.51, 37.89], [4.57, 2.71, 37.89], [3.35, 4.91, 35.97], [3.35, 1.98, 35.97], [0.91, 3.44, 35.97], [2.13, 2.71, 34.06], [3.35, 0.51, 34.06], [4.57, 2.71, 34.06], [3.31, 4.92, 32.1], [3.36, 1.95, 32.14], [0.92, 3.46, 32.12], [2.19, 2.68, 30.25], [3.31, 0.46, 30.12], [4.59, 2.7, 30.23], [3.53, 4.91, 28.17], [3.19, 1.92, 28.31], [1.16, 3.46, 28.37], [4.57, 7.1, 37.89], [0.91, 4.91, 37.89], [2.13, 7.1, 37.89], [0.91, 0.51, 35.97], [0.91, 6.37, 35.97], [3.35, 7.83, 35.97], [4.57, 7.1, 34.06], [0.91, 4.91, 34.06], [2.13, 7.1, 34.06], [0.96, 0.5, 32.08], [0.78, 6.32, 32.12], [3.48, 7.88, 32.1], [4.55, 7.09, 30.1], [0.96, 4.9, 30.16], [2.13, 7.08, 30.24], [0.74, 0.48, 28.11], [1.06, 6.36, 28.32], [3.11, 7.71, 28.21]], "largest_force_eV_per_A": 0.063}, "notes_on_the_results": {"warnings": ["The slab of SiO₂ carries a field, by which its levels are put 0.19 eV higher at the interface than in its middle. The values are less sure for that.", "Alone, the slab of SiO₂ has states deep in its gap, as a face that isn't fully reconstructed does. Its bare levels, the dipole and the work may therefore be far from a real surface's, and so may the line-up where the crystals hardly bond.", "Alone, the slab of SiO₂ has rearranged, moving an atom of Si by 2.1 Å. Its bare levels are that slab's, and the work is measured against it.", "The method joins the film to the table's slab again only where under 0.5 J/m² of work is left, so this joined cell is the search's own, and may not be the lowest. A lower one would have a higher work, and could have another line-up and dipole.", "The comparison with measurements had each search's own bare slabs and joined cell, so it doesn't test a work that is found this way."]}, "run_times": ["structure search with the learned potential PET-MAD and D3 (96 atoms): 346 s on 16 vCPUs (AMD EPYC).", "r²SCAN+rVV10 potentials and edges of a bulk crystal in our DFT code (6 atoms): 6 s on 16 vCPUs (AMD EPYC).", "HSE06 band edges of a bulk crystal in our DFT code (6 atoms): 8 s on 16 vCPUs (AMD EPYC).", "r²SCAN+rVV10 relaxation of a slab in our DFT code, 7 runs (36 to 96 atoms): 134 to 3,626 s each on 16 vCPUs (AMD EPYC, Intel Xeon).", "r²SCAN+rVV10 single point of a slab in our DFT code, 3 runs (96 atoms): 611 to 1,243 s each on 60 vCPUs (AMD EPYC).", "r²SCAN+rVV10 single point of a slab in our DFT code, 4 runs (36 to 60 atoms): 34 to 350 s each on 16 vCPUs (AMD EPYC, Intel Xeon).", "r²SCAN+rVV10 single point of the table's slab in our DFT code (60 atoms): 39 s on 16 vCPUs (Intel Xeon).", "HSE06 band edges of SiO₂, at listed points and over the zone, in our DFT code (6 atoms): 9 s on 16 vCPUs (AMD EPYC)."]}